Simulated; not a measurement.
{"series": "Single impacts of Ar at 35 eV on amorphous SiO₂ with 4.1 Si–CH₃ per nm², along the normal", "what_changes": "the aim", "about": "These values are gathered from the members' own records, and the series may have further members that aren't given here. A pair of members is compared in the methods that have both. The methods disagree on it if two put it in opposite orders, each by more than any stated margin, and it's otherwise too close to tell if one is within that margin. Signs are counted likewise. A percentage is null where the mean size is within the margin. Agreement between methods doesn't show that they're right.", "quantities": [{"quantity": "the share of its energy that the projectile takes away, in %", "methods_and_checks": ["Each value is from one trajectory of a neutral atom into a slab at rest, by Born–Oppenheimer dynamics in VASP in the functional that is named. It hasn't been checked against measurements. The periodic cells are small, which can change what leaves and the damage. Such cells were tested against much larger ones with Ar, on a learned potential. Where either cell lost an atom off its top, both lost as many in about 70%. The counts of broken bonds differed by 28% of their mean. Bonds are judged by distance."], "members": [{"member": "a point 0.1 Å from the highest Si atom", "note": "In r²SCAN: The Ar is reflected, and keeps 3.52 eV (10.1% of its energy). Knocked off the top: CH₃. Once relaxed, atoms of the slab that have moved by over 1 Å: 1 Si and 6 H (the deepest began 0.4 Å beneath the host's top), of which 6 took a like atom's place (6 with no change of bonds, as when a group turns). The furthest move is 2.10 Å. Bonds between its remaining atoms that are broken: none. New ones: none. Its own record lists a doubt.", "r²SCAN": 10.1}, {"member": "a point 0.1 Å from the middle of the widest gap between the top atoms", "note": "In r²SCAN: The Ar is reflected, and keeps 1.04 eV (3.0% of its energy). Nothing else leaves within 672 fs. No bond is left broken or new. Its own record lists a doubt.", "r²SCAN": 3.0}, {"member": "point 1 of an evenly scattered sequence", "note": "In r²SCAN: The Ar is reflected, and keeps 1.11 eV (3.2% of its energy). Nothing else leaves within 485 fs. No bond is left broken or new. Its own record lists a doubt.", "r²SCAN": 3.2}]}, {"quantity": "the projectile's greatest depth beneath the host's highest atom, in Å", "methods_and_checks": ["Each value is from one trajectory of a neutral atom into a slab at rest, by Born–Oppenheimer dynamics in VASP in the functional that is named. It hasn't been checked against measurements."], "members": [{"member": "a point 0.1 Å from the highest Si atom", "note": "Its own record lists a doubt.", "r²SCAN": -0.75}, {"member": "a point 0.1 Å from the middle of the widest gap between the top atoms", "note": "Its own record lists a doubt.", "r²SCAN": 3.37}, {"member": "point 1 of an evenly scattered sequence", "note": "Its own record lists a doubt.", "r²SCAN": 4.56}]}, {"quantity": "the greatest kinetic energy of any of the slab's atoms, in eV", "methods_and_checks": ["Each value is from one trajectory of a neutral atom into a slab at rest, by Born–Oppenheimer dynamics in VASP in the functional that is named. It hasn't been checked against measurements."], "members": [{"member": "a point 0.1 Å from the highest Si atom", "note": "Its own record lists a doubt.", "r²SCAN": 7.33}, {"member": "a point 0.1 Å from the middle of the widest gap between the top atoms", "note": "Its own record lists a doubt.", "r²SCAN": 10.0}, {"member": "point 1 of an evenly scattered sequence", "note": "Its own record lists a doubt.", "r²SCAN": 5.2}]}, {"quantity": "the potential energy at the step with the greatest force on the projectile, in eV", "methods_and_checks": ["Single points in VASP on structures from one r²SCAN trajectory for each member, counted from the slab at rest and the projectile far away. All the methods share those structures, and what an impact leaves is partly chance, so their agreement doesn't make a jump between members a trend. No such energy has been checked against a measurement."], "members": [{"member": "a point 0.1 Å from the highest Si atom", "note": "Its own record lists a doubt.", "r²SCAN": 17.63, "r²SCAN+rVV10": 17.48, "PBEsol": 16.92, "RPBE": 18.3}, {"member": "a point 0.1 Å from the middle of the widest gap between the top atoms", "note": "Its own record lists a doubt.", "r²SCAN": 15.5, "r²SCAN+rVV10": 15.31, "PBEsol": 14.81, "RPBE": 16.31}, {"member": "point 1 of an evenly scattered sequence", "note": "Its own record lists a doubt.", "r²SCAN": 10.95, "r²SCAN+rVV10": 10.75, "PBEsol": 10.27, "RPBE": 11.7}], "agreement": {"margin": 0.2, "all methods": {"on_each_member's_sign": {"agree": 3, "disagree": 0}, "on_each_pair's_order": {"agree": 3, "disagree": 0}}, "r²SCAN+rVV10 against r²SCAN": {"on_each_member's_sign": {"agree": 3, "disagree": 0}, "on_each_pair's_order": {"agree": 3, "disagree": 0}, "mean_difference": -0.18, "mean_absolute_difference_as_percent_of_the_mean_size": 1.2, "mean_absolute_difference_in_changes_between_members_as_percent_of_their_mean_size": 0.7}, "PBEsol against r²SCAN": {"on_each_member's_sign": {"agree": 3, "disagree": 0}, "on_each_pair's_order": {"agree": 3, "disagree": 0}, "mean_difference": -0.693, "mean_absolute_difference_as_percent_of_the_mean_size": 4.7, "mean_absolute_difference_in_changes_between_members_as_percent_of_their_mean_size": 0.4}, "RPBE against r²SCAN": {"on_each_member's_sign": {"agree": 3, "disagree": 0}, "on_each_pair's_order": {"agree": 3, "disagree": 0}, "mean_difference": 0.743, "mean_absolute_difference_as_percent_of_the_mean_size": 5.1, "mean_absolute_difference_in_changes_between_members_as_percent_of_their_mean_size": 2.1}}}]}